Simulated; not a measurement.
{"material": "amorphous Al₅₄Si₄₆ oxynitride with 36% N", "family": "silicate, aluminate and oxynitride glasses", "design": {"Al": 54, "Mg": 0, "Sr": 0, "La": 0, "Y": 0, "Sc": 0, "Ta": 0, "Ti": 0, "nitrogen": 36}, "nominal_atomic_percent": {"Al": 21.9, "Si": 18.65, "O": 38.05, "N": 21.4}, "method": "One small cell of this glass, which a learned potential quenched from the melt. r²SCAN in the DFT code relaxed the atoms without spin, in a cell whose volume the potential had set, and HSE06 was run on the result. A gap lies between a cell's highest filled and lowest empty levels at Γ, so tail and defect states count. The formation energy is from the elements' crystals and O₂ and N₂ molecules, with no correction. The quench is many orders of magnitude faster than any real melt's, and the glass has no hydrogen or pores, so a deposited film may be denser or lighter. This composition may crystallise, unmix or lose nitrogen when it is really melted.", "check_against_measurements": "None of these values has been checked against measurements.", "atoms_in_the_cell": {"Al": 17, "N": 17, "O": 30, "Si": 15}, "shows_crystalline_order": false, "formation_energy_ev_per_atom": -2.251, "r2scan_gap_ev": 2.918, "hse06_gap_ev": 3.804, "relaxation": {"converged": true, "steps": 6, "energy_change_ev": -0.113, "largest_force_left_ev_per_angstrom": 0.034}, "structure_from_the_learned_potential": {"cubic_cell_side_angstrom": 9.796, "positions_angstrom": {"Al": [[8.128, 9.736, 4.861], [7.287, 6.366, 0.646], [5.865, 7.773, 5.279], [0.734, 5.388, 0.002], [3.058, 3.333, 0.359], [0.134, 7.728, 1.234], [1.247, 0.612, 1.088], [1.234, 7.376, 4.247], [3.57, 0.034, 4.656], [4.078, 7.076, 3.285], [3.967, 0.81, 1.502], [1.882, 4.848, 2.774], [9.56, 2.193, 6.521], [6.282, 8.975, 2.422], [4.769, 4.754, 5.313], [9.176, 9.353, 8.533], [5.392, 4.83, 8.447]], "N": [[0.156, 8.2, 7.283], [7.048, 7.373, 2.126], [5.564, 0.13, 1.041], [9.697, 7.558, 3.009], [5.546, 8.539, 6.943], [7.012, 3.928, 8.667], [7.64, 1.92, 0.711], [1.388, 3.016, 7.184], [2.131, 8.777, 5.041], [7.557, 8.017, 4.808], [2.195, 1.792, 9.753], [9.673, 0.659, 5.546], [7.981, 2.778, 3.466], [2.669, 9.325, 1.522], [5.962, 6.471, 9.089], [5.447, 3.31, 4.372], [6.793, 1.041, 5.597]], "O": [[0.152, 1.419, 2.164], [1.325, 5.602, 8.0], [1.655, 7.027, 0.552], [5.979, 4.894, 6.664], [4.189, 7.081, 1.577], [0.129, 9.245, 0.333], [3.316, 4.886, 6.232], [3.752, 8.057, 9.009], [9.596, 1.321, 8.193], [9.054, 6.517, 0.239], [9.563, 3.887, 9.617], [3.786, 1.242, 3.343], [7.876, 5.523, 3.913], [2.457, 6.409, 3.4], [3.04, 3.862, 3.599], [5.792, 1.207, 8.27], [7.503, 9.292, 9.027], [5.003, 6.341, 4.603], [0.203, 4.506, 2.816], [7.639, 4.58, 1.434], [4.208, 0.888, 6.025], [0.742, 6.244, 5.494], [4.271, 2.757, 1.571], [4.885, 8.687, 3.858], [8.598, 5.697, 7.21], [3.649, 4.18, 8.63], [1.953, 0.328, 7.406], [7.637, 0.275, 3.028], [8.075, 3.311, 6.093], [2.08, 4.605, 1.014]], "Si": [[8.041, 3.499, 0.125], [6.926, 2.551, 4.821], [0.193, 6.536, 6.952], [8.426, 4.357, 2.969], [1.507, 1.654, 8.219], [3.066, 7.892, 0.724], [8.105, 7.138, 3.469], [5.597, 0.527, 6.756], [8.36, 1.57, 2.28], [1.042, 9.362, 6.234], [7.536, 4.502, 7.164], [5.247, 7.822, 8.44], [6.616, 0.729, 9.652], [2.369, 4.376, 7.381], [4.215, 2.836, 3.283]]}}, "structure_relaxed_by_dft": {"cubic_cell_side_angstrom": 9.796, "positions_angstrom": {"Al": [[8.153, 9.73, 4.868], [7.279, 6.377, 0.645], [5.881, 7.775, 5.298], [0.719, 5.399, 9.792], [3.057, 3.341, 0.376], [0.125, 7.728, 1.25], [1.231, 0.597, 1.115], [1.241, 7.376, 4.234], [3.566, 0.032, 4.642], [4.076, 7.079, 3.281], [3.929, 0.811, 1.447], [1.863, 4.838, 2.776], [9.576, 2.173, 6.536], [6.272, 8.971, 2.387], [4.775, 4.764, 5.318], [9.177, 9.335, 8.541], [5.396, 4.854, 8.453]], "N": [[0.162, 8.208, 7.272], [7.061, 7.383, 2.12], [5.54, 0.122, 0.999], [9.692, 7.571, 3.024], [5.534, 8.561, 6.957], [7.007, 3.94, 8.667], [7.655, 1.91, 0.694], [1.428, 2.995, 7.203], [2.134, 8.774, 5.035], [7.575, 8.014, 4.83], [2.249, 1.761, 9.79], [9.691, 0.645, 5.569], [7.959, 2.775, 3.454], [2.645, 9.303, 1.547], [5.956, 6.488, 9.09], [5.434, 3.31, 4.394], [6.799, 1.028, 5.588]], "O": [[0.15, 1.429, 2.18], [1.327, 5.598, 7.991], [1.645, 7.02, 0.557], [5.99, 4.923, 6.671], [4.182, 7.058, 1.568], [0.116, 9.245, 0.348], [3.322, 4.905, 6.242], [3.736, 8.09, 9.016], [9.631, 1.317, 8.216], [9.048, 6.518, 0.242], [9.554, 3.898, 9.606], [3.803, 1.244, 3.314], [7.864, 5.528, 3.906], [2.457, 6.393, 3.401], [3.017, 3.834, 3.599], [5.783, 1.23, 8.254], [7.494, 9.306, 9.008], [5.009, 6.345, 4.603], [0.185, 4.489, 2.803], [7.628, 4.577, 1.426], [4.207, 0.914, 6.003], [0.737, 6.241, 5.486], [4.294, 2.782, 1.563], [4.886, 8.686, 3.847], [8.607, 5.705, 7.194], [3.655, 4.171, 8.639], [1.992, 0.32, 7.422], [7.64, 0.255, 3.007], [8.062, 3.305, 6.108], [2.065, 4.6, 1.014]], "Si": [[8.037, 3.493, 0.128], [6.915, 2.528, 4.81], [0.202, 6.553, 6.94], [8.408, 4.361, 2.961], [1.54, 1.633, 8.253], [3.055, 7.88, 0.735], [8.105, 7.145, 3.476], [5.582, 0.536, 6.745], [8.355, 1.55, 2.275], [1.085, 9.364, 6.247], [7.544, 4.511, 7.162], [5.223, 7.839, 8.448], [6.611, 0.739, 9.634], [2.372, 4.376, 7.384], [4.216, 2.837, 3.281]]}}, "run_times": ["a learned potential's quench at 7 K/ps in LAMMPS, 4 melts to a run, 4 runs (402 atoms): 4,252 to 4,402 s each on 4 vCPUs (AMD EPYC).", "a learned potential's quench of 6 small cells in LAMMPS (79 atoms): 249 s on 4 vCPUs (AMD EPYC).", "r²SCAN relaxation, 6 runs (79 to 81 atoms): 17 to 72 s each on 16 vCPUs (AMD EPYC, Intel Xeon).", "r²SCAN single point, 6 runs (79 to 81 atoms): 5 to 10 s each on 16 vCPUs (AMD EPYC).", "HSE06 single point, 6 runs (79 to 81 atoms): 10 to 32 s each on 16 vCPUs (AMD EPYC, Intel Xeon)."]}